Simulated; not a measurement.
{"material": "Fm-3m VH₂(111) on P-3m1 HfS₂(0001)", "family": "metals on semiconductors and insulators", "design": {"substrate": "HfS2", "film": "VH2", "fit": 1}, "method": "One abrupt interface between two stoichiometric slabs in vacuum, at 0 K, with the film strained to the substrate. Indices are on the axes of each space group's standard setting. Each crystal was relaxed beforehand in r²SCAN+rVV10 in VASP. The learned potential PET-MAD ranked its faces and endings, and with D3 chose the arrangement, and but for magnetic metals and some other magnets set the film's thinning and inner displacements and each slab's far face, which DFT holds as they are. r²SCAN+rVV10 in our DFT code (PAW, 480 eV, dipole correction) relaxed up to 6 Å on each side of the interface, and the same atoms of each slab alone, for up to three pairs of endings. The values are those of the pair with the highest work of separation less the cost of its two cuts, which is the potential's less what the bare slabs gain in DFT. Band edges are those of the unstrained bulk crystals in HSE06, plus any spin–orbit shift from r²SCAN in VASP, lined up by the atoms' potentials in each slab's middle, and followed to the interface along any field there.", "check_against_measurements": {"summary": "The barriers were compared with published measurements on 249 pairs, whatever face was measured and with a pair's two barriers related by its measured gap, and were 0.45 eV off for electrons and 0.53 for holes (root mean square), with the largest misses on wide gaps. Their differences between two substrates under one metal beat predicting none, though for electrons only narrowly without the gaps of over 5 eV, but those between two metals on one substrate didn't: they were 0.44 eV off against 0.38, though 70% of those measured at 0.2 eV or more had the right sign. The works were compared with those of 62 pairs, mostly from liquid drops on ceramics or glass and then raised by 28% (the median by which the solid metals' calculated surface energies exceed their liquids' measured surface tensions), and were 0.76 J/m² too high on average, most of all on nitrides, SiC and diamond, and their differences were worse than predicting none (1.04 against 0.54 J/m²). The dipole is unchecked. Where two metals' barriers were calculated to differ by 0.65 eV or more, the measured difference was typically a third of that, so a ranking of metals is the calculation's, and may not hold in real contacts. The 25 electron barriers that were calculated at 0.6 eV or less, with 1.5 eV or more for holes, were 0.5 eV too low on average. About a fifth of the library was added after this comparison: most of its magnets, ordered alloys and semimetals, every crystal of over 24 atoms, and those with Pr, Nd or a noble gas. Eleven electron barriers with those metals, seven of them Cr's, were then 0.77 eV off, or 0.43 without Cr on BN, which was 2.2 eV too low. Three more were stopped unfinished.", "properties": {"electron barrier": {"bar": "missed, with an error in a change of substrate of 0.63 eV, against a bar of 0.40 and 1.31 for predicting no change", "least_change_taken_as_resolved": "0.65 eV"}, "hole barrier": {"bar": "missed, with an error in a change of substrate of 0.80 eV, against a bar of 0.40 and 1.71 for predicting no change", "least_change_taken_as_resolved": "0.8 eV"}}, "failed": {"a barrier's change between two metals on one substrate": "an error of 0.44 eV, against a bar of 0.40 and 0.38 for predicting no change", "work of separation": "an error in a change of 1.04 J/m², against a bar of 0.45 and 0.54 for predicting no change"}}, "known_limit": "Against measurements of liquid metals on crystals with a gap, this method's works of separation did worse than predicting no change. They are those of ideal, clean faces, and can be many times the measured ones, above all on diamond, SiC and nitrides.", "warnings": ["VH₂ is taken to have no magnetic order, and so has no spin here, whether or not r²SCAN would give it a moment.", "Nothing tests how far the two crystals would react in time, or whether this interface could be grown. Other faces, endings or oxygen contents can give very different values."], "caution": "Some of these results are doubtful; see the notes after them.", "substrate": {"formula": "HfS2", "space_group": "P-3m1", "lattice_lengths_A": [3.63, 3.63, 5.885], "face": "(0001)", "cells_in_the_ending": 1, "outer_planes_before_relaxing": "S, Hf at 1.4 Å, S at 2.9 Å", "on_the_relaxed_bare_face": "each element's outermost atom lies at a depth of 0.0 Å for S and 1.4 Å for Hf", "hse06_gap_eV": 1.85, "r2scan_rvv10_gap_without_spin_orbit_coupling_eV": 1.33, "spin_orbit_coupling_included": true, "bare_ionisation_energy_eV": 6.81, "bare_electron_affinity_eV": 4.96}, "film": {"formula": "VH2", "space_group": "Fm-3m", "lattice_lengths_A": [4.182, 4.182, 4.182], "face": "(111)", "cells_in_the_ending": 1, "outer_planes_before_relaxing": "H, V at 0.6 Å, H at 1.2 Å, H at 2.4 Å", "on_the_relaxed_bare_face": "each element's outermost atom lies at a depth of 0.0 Å for H and 0.8 Å for V", "note": "The lattice lengths are the unstrained crystal's, and the bare levels the strained film's.", "bare_work_function_eV": 4.48}, "fit": "13 cells of VH₂(111) on 9 of HfS₂(0001), with [13-4] along [11-20], in 102.7 Å² and 264 atoms; the film is strained by +2.1% and +2.1% in the plane and −1.2% along its normal", "values": {"electron_barrier_eV": 0.22, "hole_barrier_eV": 1.62, "work_of_separation_J_per_m2": 0.47, "shortest_distance_across_A": 2.35, "interface_dipole_eV": -0.7}, "standard_errors": {"electron_barrier_eV": 0.2, "hole_barrier_eV": 0.2, "interface_dipole_eV": 0.2}, "definitions": {"electron_barrier_eV": "The substrate's conduction edge less the Fermi level.", "hole_barrier_eV": "The Fermi level less the substrate's valence edge.", "work_of_separation_J_per_m2": "The energy to part the interface into two relaxed slabs, with the film still strained.", "shortest_distance_across_A": "The shortest distance between an atom of the substrate and one of the film.", "interface_dipole_eV": "How far joining raises the film's levels against the substrate's, from where a common vacuum level puts them.", "standard_errors": "Rough allowances for tied endings, a field in a slab, charge in r²SCAN's bands or a semimetal's gap on the k-mesh. They aren't statistical, and leave out the method's own error."}, "search": ["the learned potential PET-MAD, with D3's dispersion, relaxed 32 placings, and has a work of separation of 0.71 J/m² for this one", "HfS₂ ends, before relaxing and in one cell of its face, in S, Hf at 1.4 Å, S at 2.9 Å", "VH₂ ends, before relaxing and in one cell of its face, in H, V at 0.6 Å, H at 1.2 Å, H at 2.4 Å"], "other_endings": [], "bonding": "shortest distance across 2.35 Å (H–S, the film's atom first); contacts within 1.17 times their covalent radii and 0.7 Å of both atoms' shortest: V–S 10.7 per nm² at 2.57–3.02 Å", "structure": {"cell_A": [[10.889, 0.0, 0.0], [-5.445, 9.431, 0.0], [0.0, 0.0, 44.8]], "symbols": "S Hf S S Hf S S Hf S S Hf S S Hf S S Hf S S Hf S S Hf S S Hf S S Hf S S Hf S S Hf S S Hf S S Hf S S Hf S S Hf S S Hf S S Hf S S Hf S S Hf S S Hf S S Hf S S Hf S S Hf S S Hf S S Hf S S Hf S S Hf S S Hf S S Hf S S Hf S S Hf S S Hf S S Hf S S Hf S S Hf S H V H H V H H V H H V H H V H H V H H V H H V H H V H H V H H V H H V H H V H H V H H V H H V H H V H H V H H V H H V H H V H H V H H V H H V H H V H H V H H V H H V H H V H H V H H V H H V H H V H H V H H V H H V H H V H H V H H V H H V H H V H H V H H V H H V H H V H H V H H V H H V H H V H H V H H V H H V H", "substrate_atoms": 108, "positions_from_the_learned_potential_A": [[1.81, 1.04, 7.06], [5.44, 9.42, 8.5], [-0.0, 2.09, 9.93], [1.81, 1.05, 12.94], [0.0, 0.0, 14.38], [-0.0, 2.1, 15.81], [1.81, 1.05, 18.83], [0.0, 0.0, 20.26], [-0.0, 2.1, 21.7], [1.79, 1.02, 24.64], [10.87, 0.0, 26.09], [0.06, 2.18, 27.45], [-0.0, 4.18, 7.06], [9.07, 3.13, 8.5], [-1.82, 5.23, 9.93], [-0.0, 4.19, 12.94], [-1.81, 3.14, 14.38], [-1.81, 5.24, 15.81], [-0.0, 4.19, 18.83], [-1.81, 3.14, 20.26], [-1.81, 5.24, 21.7], [-0.01, 4.2, 24.49], [-1.79, 3.11, 25.9], [-1.8, 5.14, 27.45], [-1.82, 7.33, 7.06], [7.25, 6.27, 8.5], [-3.63, 8.38, 9.93], [-1.81, 7.33, 12.94], [-3.63, 6.29, 14.38], [-3.63, 8.38, 15.81], [-1.81, 7.33, 18.83], [-3.63, 6.29, 20.26], [-3.63, 8.38, 21.7], [-1.9, 7.4, 24.62], [7.25, 6.3, 26.09], [-3.65, 8.4, 27.61], [5.44, 1.04, 7.06], [-1.82, 9.42, 8.5], [3.63, 2.09, 9.93], [5.44, 1.05, 12.94], [3.63, 0.0, 14.38], [3.63, 2.1, 15.81], [5.44, 1.05, 18.83], [3.63, 0.0, 20.26], [3.63, 2.1, 21.7], [5.43, 1.05, 24.72], [3.58, 0.03, 26.09], [3.57, 2.26, 27.52], [3.63, 4.18, 7.06], [1.81, 3.13, 8.5], [1.81, 5.23, 9.93], [3.63, 4.19, 12.94], [1.81, 3.14, 14.38], [1.81, 5.24, 15.81], [3.63, 4.19, 18.83], [1.81, 3.14, 20.26], [1.81, 5.24, 21.7], [3.7, 4.24, 24.62], [1.81, 3.2, 25.9], [1.69, 5.27, 27.45], [1.81, 7.33, 7.06], [-0.01, 6.27, 8.5], [-0.0, 8.38, 9.93], [1.81, 7.33, 12.94], [-0.0, 6.29, 14.38], [-0.0, 8.38, 15.81], [1.81, 7.33, 18.83], [-0.0, 6.29, 20.26], [-0.0, 8.38, 21.7], [1.84, 7.34, 24.64], [-0.06, 6.28, 25.9], [-0.13, 8.27, 27.52], [9.07, 1.04, 7.06], [1.81, 9.42, 8.5], [7.26, 2.09, 9.93], [9.07, 1.05, 12.94], [7.26, 0.0, 14.38], [7.26, 2.1, 15.81], [9.07, 1.05, 18.83], [7.26, 0.0, 20.26], [7.26, 2.1, 21.7], [9.05, 0.96, 24.62], [1.8, 9.39, 26.1], [7.41, 2.06, 27.52], [7.26, 4.18, 7.06], [5.44, 3.13, 8.5], [5.44, 5.23, 9.93], [7.26, 4.19, 12.94], [5.44, 3.14, 14.38], [5.44, 5.24, 15.81], [7.26, 4.19, 18.83], [5.44, 3.14, 20.26], [5.44, 5.24, 21.7], [7.23, 4.23, 24.63], [5.47, 3.16, 26.09], [5.45, 5.24, 27.61], [5.44, 7.33, 7.06], [3.62, 6.27, 8.5], [3.63, 8.38, 9.93], [5.44, 7.33, 12.94], [3.63, 6.29, 14.38], [3.63, 8.38, 15.81], [5.44, 7.33, 18.83], [3.63, 6.29, 20.26], [3.63, 8.38, 21.7], [5.43, 7.34, 24.69], [3.63, 6.29, 26.09], [3.62, 8.38, 27.61], [0.82, 7.11, 37.74], [2.08, 8.32, 37.0], [0.4, 8.8, 36.52], [2.07, 8.33, 35.26], [0.4, 8.81, 34.69], [0.82, 7.12, 34.13], [0.41, 8.79, 32.89], [0.83, 7.09, 32.29], [2.07, 8.33, 31.8], [0.99, 7.08, 30.5], [2.25, 8.34, 30.06], [0.57, 8.9, 29.7], [-1.27, 9.29, 37.74], [5.43, 1.07, 37.0], [3.75, 1.55, 36.52], [5.42, 1.08, 35.26], [3.75, 1.56, 34.69], [-1.28, 9.3, 34.13], [3.72, 1.56, 32.89], [-1.28, 9.27, 32.35], [5.42, 1.08, 31.96], [-1.26, 9.25, 30.56], [5.43, 1.07, 30.25], [3.75, 1.36, 29.7], [-2.11, 6.38, 37.74], [-0.86, 7.59, 37.0], [-2.53, 8.08, 36.52], [-0.86, 7.6, 35.26], [-2.53, 8.09, 34.69], [-2.11, 6.4, 34.13], [-2.54, 8.06, 32.88], [-2.09, 6.39, 32.29], [-0.84, 7.59, 31.8], [-2.02, 6.47, 30.51], [-0.65, 7.65, 30.05], [-2.31, 8.05, 29.57], [2.08, 2.03, 37.74], [3.33, 3.24, 37.0], [1.65, 3.73, 36.52], [3.33, 3.25, 35.26], [1.65, 3.74, 34.69], [2.07, 2.04, 34.13], [1.64, 3.73, 32.87], [2.05, 2.04, 32.29], [3.31, 3.24, 31.8], [1.96, 1.9, 30.5], [3.28, 3.04, 30.05], [1.65, 3.61, 29.43], [-4.21, 8.56, 37.74], [2.49, 0.34, 37.0], [0.82, 0.82, 36.52], [2.49, 0.35, 35.26], [0.82, 0.83, 34.69], [-4.21, 8.57, 34.13], [0.8, 0.84, 32.87], [-4.21, 8.57, 32.33], [2.49, 0.35, 31.81], [-4.37, 8.58, 30.57], [2.43, 0.18, 30.07], [0.71, 0.75, 29.5], [5.85, 5.66, 37.74], [-3.79, 6.87, 37.0], [5.42, 7.35, 36.52], [-3.79, 6.88, 35.26], [5.42, 7.36, 34.69], [5.84, 5.67, 34.13], [5.42, 7.36, 32.88], [5.85, 5.67, 32.33], [-3.77, 6.87, 31.8], [5.95, 5.79, 30.57], [-3.71, 7.04, 30.05], [5.43, 7.35, 29.5], [-0.02, 4.21, 37.74], [1.24, 5.42, 37.0], [-0.44, 5.9, 36.52], [1.24, 5.43, 35.26], [-0.44, 5.91, 34.69], [-0.02, 4.22, 34.13], [-0.43, 5.89, 32.87], [-0.02, 4.22, 32.26], [1.24, 5.41, 31.72], [-0.02, 4.21, 30.45], [1.33, 5.37, 29.93], [-0.33, 5.96, 29.43], [10.03, 1.31, 37.74], [0.4, 2.52, 37.0], [-1.28, 3.0, 36.52], [0.4, 2.53, 35.26], [-1.28, 3.01, 34.69], [10.03, 1.32, 34.13], [-1.27, 3.02, 32.87], [10.02, 1.33, 32.29], [0.38, 2.53, 31.72], [9.92, 1.34, 30.51], [0.31, 2.47, 29.93], [-1.38, 3.06, 29.43], [3.75, 7.83, 37.74], [5.01, 9.05, 37.0], [8.78, 0.1, 36.52], [5.01, 9.05, 35.26], [8.77, 0.11, 34.69], [3.75, 7.85, 34.13], [8.79, 0.11, 32.88], [3.75, 7.84, 32.33], [5.0, 9.07, 31.8], [3.81, 7.69, 30.57], [4.82, 9.03, 30.05], [8.7, 0.3, 29.56], [2.91, 4.93, 37.74], [4.17, 6.14, 37.0], [2.49, 6.63, 36.52], [4.17, 6.15, 35.26], [2.49, 6.64, 34.69], [2.91, 4.94, 34.13], [2.5, 6.62, 32.87], [2.9, 4.93, 32.29], [4.16, 6.14, 31.81], [2.94, 4.82, 30.51], [4.28, 5.99, 30.06], [2.61, 6.57, 29.5], [7.94, 3.48, 37.74], [-1.69, 4.69, 37.0], [7.52, 5.18, 36.52], [-1.7, 4.7, 35.26], [7.52, 5.19, 34.69], [7.94, 3.49, 34.13], [7.53, 5.19, 32.87], [7.95, 3.51, 32.29], [-1.68, 4.71, 31.72], [7.88, 3.65, 30.5], [-1.69, 4.79, 29.93], [7.52, 5.31, 29.49], [7.1, 0.58, 37.74], [8.36, 1.79, 37.0], [6.68, 2.28, 36.52], [8.36, 1.8, 35.26], [6.68, 2.29, 34.69], [7.1, 0.59, 34.13], [6.69, 2.31, 32.89], [7.12, 0.6, 32.34], [8.36, 1.82, 31.79], [7.13, 0.61, 30.56], [8.21, 1.94, 30.04], [6.52, 2.38, 29.69], [5.01, 2.76, 37.74], [6.26, 3.97, 37.0], [4.59, 4.45, 36.52], [6.26, 3.98, 35.26], [4.59, 4.46, 34.69], [5.01, 2.77, 34.13], [4.57, 4.47, 32.88], [4.99, 2.78, 32.34], [6.26, 3.98, 31.8], [4.97, 2.77, 30.56], [6.15, 4.11, 30.05], [4.45, 4.28, 29.55]], "relaxed_positions_A": [[1.81, 1.04, 7.06], [5.44, 9.42, 8.5], [-0.0, 2.09, 9.93], [1.81, 1.05, 12.94], [0.0, 0.0, 14.38], [0.0, 2.1, 15.81], [1.81, 1.05, 18.83], [0.0, 0.0, 20.26], [0.0, 2.1, 21.7], [1.79, 1.03, 24.63], [10.85, 0.0, 26.08], [0.03, 2.18, 27.5], [-0.0, 4.18, 7.06], [9.07, 3.13, 8.5], [-1.82, 5.23, 9.93], [0.0, 4.19, 12.94], [-1.81, 3.14, 14.38], [-1.81, 5.24, 15.81], [0.0, 4.19, 18.83], [-1.81, 3.14, 20.26], [-1.81, 5.24, 21.7], [-0.01, 4.19, 24.52], [-1.81, 3.13, 25.94], [-1.8, 5.16, 27.49], [-1.82, 7.33, 7.06], [7.25, 6.27, 8.5], [-3.63, 8.38, 9.93], [-1.81, 7.33, 12.94], [-3.63, 6.29, 14.38], [-3.63, 8.38, 15.81], [-1.81, 7.33, 18.83], [-3.63, 6.29, 20.26], [-3.63, 8.38, 21.7], [-1.88, 7.38, 24.63], [7.24, 6.32, 26.08], [-3.68, 8.41, 27.58], [5.44, 1.04, 7.06], [-1.82, 9.42, 8.5], [3.63, 2.09, 9.93], [5.44, 1.05, 12.94], [3.63, 0.0, 14.38], [3.63, 2.1, 15.81], [5.44, 1.05, 18.83], [3.63, 0.0, 20.26], [3.63, 2.1, 21.7], [5.43, 1.05, 24.72], [3.58, 0.03, 26.1], [3.57, 2.23, 27.53], [3.63, 4.18, 7.06], [1.81, 3.13, 8.5], [1.81, 5.23, 9.93], [3.63, 4.19, 12.94], [1.81, 3.14, 14.38], [1.81, 5.24, 15.81], [3.63, 4.19, 18.83], [1.81, 3.14, 20.26], [1.81, 5.24, 21.7], [3.68, 4.21, 24.62], [1.8, 3.18, 25.94], [1.7, 5.26, 27.5], [1.81, 7.33, 7.06], [-0.01, 6.27, 8.5], [-0.0, 8.38, 9.93], [1.81, 7.33, 12.94], [0.0, 6.29, 14.38], [0.0, 8.38, 15.81], [1.81, 7.33, 18.83], [0.0, 6.29, 20.26], [0.0, 8.38, 21.7], [1.83, 7.34, 24.63], [-0.05, 6.28, 25.93], [-0.12, 8.28, 27.53], [9.07, 1.04, 7.06], [1.81, 9.42, 8.5], [7.26, 2.09, 9.93], [9.07, 1.05, 12.94], [7.26, 0.0, 14.38], [7.26, 2.1, 15.81], [9.07, 1.05, 18.83], [7.26, 0.0, 20.26], [7.26, 2.1, 21.7], [9.04, 0.99, 24.63], [1.79, 9.39, 26.1], [7.38, 2.07, 27.53], [7.26, 4.18, 7.06], [5.44, 3.13, 8.5], [5.44, 5.23, 9.93], [7.26, 4.19, 12.94], [5.44, 3.14, 14.38], [5.44, 5.24, 15.81], [7.26, 4.19, 18.83], [5.44, 3.14, 20.26], [5.44, 5.24, 21.7], [7.23, 4.22, 24.64], [5.46, 3.17, 26.1], [5.44, 5.26, 27.58], [5.44, 7.33, 7.06], [3.62, 6.27, 8.5], [3.63, 8.38, 9.93], [5.44, 7.33, 12.94], [3.63, 6.29, 14.38], [3.63, 8.38, 15.81], [5.44, 7.33, 18.83], [3.63, 6.29, 20.26], [3.63, 8.38, 21.7], [5.43, 7.34, 24.65], [3.62, 6.28, 26.08], [3.6, 8.37, 27.58], [0.83, 7.11, 37.86], [2.08, 8.32, 37.13], [0.4, 8.81, 36.64], [2.08, 8.33, 35.38], [0.4, 8.82, 34.81], [0.82, 7.12, 34.25], [0.42, 8.79, 33.01], [0.83, 7.09, 32.41], [2.08, 8.33, 31.94], [0.92, 7.07, 30.61], [2.15, 8.34, 30.21], [0.51, 8.89, 29.71], [-1.27, 9.29, 37.86], [5.43, 1.07, 37.13], [3.75, 1.55, 36.64], [5.43, 1.08, 35.38], [3.75, 1.56, 34.81], [-1.27, 9.3, 34.25], [3.73, 1.55, 33.01], [-1.26, 9.26, 32.46], [5.43, 1.07, 32.04], [-1.26, 9.26, 30.68], [5.43, 1.07, 30.34], [3.77, 1.42, 29.73], [-2.11, 6.39, 37.86], [-0.85, 7.6, 37.13], [-2.53, 8.08, 36.64], [-0.85, 7.61, 35.38], [-2.53, 8.09, 34.81], [-2.11, 6.4, 34.25], [-2.53, 8.06, 33.0], [-2.09, 6.37, 32.4], [-0.83, 7.58, 31.9], [-2.04, 6.45, 30.6], [-0.72, 7.65, 30.13], [-2.4, 8.08, 29.63], [2.08, 2.03, 37.86], [3.34, 3.24, 37.13], [1.66, 3.73, 36.64], [3.34, 3.25, 35.38], [1.66, 3.74, 34.81], [2.08, 2.05, 34.25], [1.64, 3.74, 32.99], [2.06, 2.05, 32.41], [3.31, 3.24, 31.91], [1.99, 1.98, 30.61], [3.31, 3.11, 30.15], [1.66, 3.62, 29.49], [-4.2, 8.56, 37.86], [2.5, 0.34, 37.13], [0.82, 0.83, 36.64], [2.5, 0.35, 35.38], [0.82, 0.84, 34.81], [-4.2, 8.57, 34.25], [0.82, 0.84, 33.0], [-4.2, 8.56, 32.43], [2.5, 0.34, 31.96], [-4.26, 8.57, 30.65], [2.48, 0.27, 30.23], [0.79, 0.77, 29.57], [5.85, 5.66, 37.86], [-3.78, 6.87, 37.13], [5.43, 7.36, 36.64], [-3.78, 6.88, 35.38], [5.43, 7.37, 34.81], [5.85, 5.67, 34.25], [5.43, 7.36, 33.0], [5.85, 5.66, 32.43], [-3.77, 6.87, 31.92], [5.88, 5.72, 30.65], [-3.74, 6.94, 30.18], [5.43, 7.36, 29.59], [-0.01, 4.21, 37.86], [1.24, 5.42, 37.13], [-0.43, 5.91, 36.64], [1.24, 5.43, 35.38], [-0.43, 5.92, 34.81], [-0.01, 4.22, 34.25], [-0.43, 5.89, 32.99], [-0.01, 4.22, 32.38], [1.24, 5.41, 31.83], [-0.02, 4.21, 30.55], [1.31, 5.38, 30.04], [-0.34, 5.95, 29.49], [10.04, 1.31, 37.86], [0.41, 2.52, 37.13], [-1.27, 3.0, 36.64], [0.4, 2.53, 35.38], [-1.27, 3.01, 34.81], [10.04, 1.32, 34.25], [-1.26, 3.02, 32.99], [10.05, 1.34, 32.41], [0.39, 2.54, 31.83], [9.95, 1.34, 30.61], [0.33, 2.48, 30.04], [-1.36, 3.06, 29.49], [3.76, 7.84, 37.86], [5.01, 9.05, 37.13], [8.78, 0.1, 36.64], [5.01, 9.06, 35.38], [8.78, 0.11, 34.81], [3.75, 7.85, 34.25], [8.81, 0.12, 33.0], [3.76, 7.85, 32.43], [5.01, 9.07, 31.92], [3.78, 7.79, 30.65], [4.94, 9.05, 30.19], [8.73, 0.22, 29.63], [2.92, 4.94, 37.86], [4.18, 6.15, 37.13], [2.5, 6.63, 36.64], [4.17, 6.16, 35.38], [2.5, 6.64, 34.81], [2.92, 4.95, 34.25], [2.5, 6.63, 33.0], [2.9, 4.94, 32.41], [4.16, 6.15, 31.92], [2.93, 4.85, 30.61], [4.21, 6.08, 30.18], [2.56, 6.62, 29.56], [7.95, 3.49, 37.86], [-1.69, 4.7, 37.13], [7.52, 5.18, 36.64], [-1.69, 4.71, 35.38], [7.52, 5.19, 34.81], [7.94, 3.5, 34.25], [7.53, 5.19, 33.0], [7.96, 3.51, 32.41], [-1.67, 4.7, 31.83], [7.93, 3.59, 30.61], [-1.69, 4.78, 30.04], [7.5, 5.24, 29.56], [7.11, 0.58, 37.86], [8.36, 1.79, 37.13], [6.69, 2.28, 36.64], [8.36, 1.8, 35.38], [6.69, 2.29, 34.81], [7.11, 0.59, 34.25], [6.7, 2.31, 33.01], [7.13, 0.6, 32.46], [8.37, 1.82, 31.9], [7.12, 0.61, 30.68], [8.25, 1.88, 30.14], [6.56, 2.34, 29.72], [5.01, 2.76, 37.86], [6.27, 3.97, 37.13], [4.59, 4.45, 36.64], [6.27, 3.98, 35.38], [4.59, 4.46, 34.81], [5.01, 2.77, 34.25], [4.57, 4.47, 33.0], [4.99, 2.78, 32.46], [6.27, 3.97, 31.95], [4.98, 2.77, 30.69], [6.21, 4.03, 30.22], [4.52, 4.34, 29.64]], "largest_force_eV_per_A": 0.052}, "notes_on_the_results": {"warnings": ["The Fermi level has reached r²SCAN's own conduction band, whose carriers hold it back, so the barriers are less sure. The edges are read just behind the relaxed atoms."]}, "run_times": ["structure search with the learned potential PET-MAD and D3 (264 atoms): 486 s on 16 vCPUs (AMD EPYC).", "r²SCAN+rVV10 potentials and edges of a bulk crystal in our DFT code (3 atoms): 5 s on 16 vCPUs (AMD EPYC).", "HSE06 band edges of a bulk crystal in our DFT code (3 atoms): 8 s on 16 vCPUs (AMD EPYC).", "r²SCAN+rVV10 relaxation of a slab in our DFT code, 3 runs (108 to 264 atoms): 42 to 2,319 s each on 16 vCPUs (AMD EPYC, Intel Xeon).", "r²SCAN+rVV10 single point of a slab in our DFT code (264 atoms): 910 s on 60 vCPUs (Intel Xeon).", "r²SCAN+rVV10 single point of a slab in our DFT code, 2 runs (108 to 156 atoms): 73 to 83 s each on 16 vCPUs (AMD EPYC)."]}